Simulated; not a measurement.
{"series": "Diffusion of Zn along the Σ11 (332)[1-10] symmetric tilt boundary of metals", "what_changes": "the host", "about": "These values are gathered from the members' own records, and the series may have further members that aren't given here. A pair of members is compared in the methods that have both. The methods disagree on it if two put it in opposite orders, each by more than any stated margin, and it's otherwise too close to tell if one is within that margin. Signs are counted likewise. A percentage is null where the mean size is within the margin. Agreement between methods doesn't show that they're right.", "quantities": [{"quantity": "activation energy in the easiest direction, in eV", "methods_and_checks": ["r²SCAN forms and saddles in the DFT code, from a learned potential's search, with the other methods as single points on those structures, scaled to their own lattices. They're at 0 K, with one defect in a small periodic cell. Each activation energy counts from the lowest state in its own cell, so a boundary that binds the mover can have a higher one than the crystal and still carry more. H, B, C, N and O were made to travel only as interstitials. This sort missed its lab check, of activation energies in metals. Differences between guests in one metal were off by 0.41 eV, or 148% of their measured size. Differences between metals' self-diffusion were off by 0.50 eV, or 54% of their measured size. Most guests' measurements are of the triple product, which includes segregation, and were compared with the route's top over the guest in the perfect crystal. The median of three of our higher-energy boundaries stood for a polycrystal. Each was taken in its easiest direction, though a real polycrystal needs the harder ones too."], "members": [{"member": "Cu (fcc)", "r²SCAN": 1.2, "PBEsol": 1.26, "RPBE": 1.02}, {"member": "Mo (bcc)", "r²SCAN": 2.96, "PBEsol": 2.83, "RPBE": 2.72}], "agreement": {"margin": 0.05, "all methods": {"on_each_member's_sign": {"agree": 2, "disagree": 0}, "on_each_pair's_order": {"agree": 1, "disagree": 0}}, "PBEsol against r²SCAN": {"on_each_member's_sign": {"agree": 2, "disagree": 0}, "on_each_pair's_order": {"agree": 1, "disagree": 0}, "mean_difference": -0.035, "mean_absolute_difference_as_percent_of_the_mean_size": 4.6, "mean_absolute_difference_in_changes_between_members_as_percent_of_their_mean_size": 10.8}, "RPBE against r²SCAN": {"on_each_member's_sign": {"agree": 2, "disagree": 0}, "on_each_pair's_order": {"agree": 1, "disagree": 0}, "mean_difference": -0.21, "mean_absolute_difference_as_percent_of_the_mean_size": 10.1, "mean_absolute_difference_in_changes_between_members_as_percent_of_their_mean_size": 3.4}}}, {"quantity": "segregation energy of the lowest state, in eV (negative where it's bound)", "methods_and_checks": ["r²SCAN forms and saddles in the DFT code, from a learned potential's search, with the other methods as single points on those structures, scaled to their own lattices. They're at 0 K, with one defect in a small periodic cell. Each activation energy counts from the lowest state in its own cell, so a boundary that binds the mover can have a higher one than the crystal and still carry more. H, B, C, N and O were made to travel only as interstitials. This sort missed its lab check, of activation energies in metals. Differences between guests in one metal were off by 0.41 eV, or 148% of their measured size. Differences between metals' self-diffusion were off by 0.50 eV, or 54% of their measured size. Most guests' measurements are of the triple product, which includes segregation, and were compared with the route's top over the guest in the perfect crystal. The median of three of our higher-energy boundaries stood for a polycrystal. Each was taken in its easiest direction, though a real polycrystal needs the harder ones too."], "members": [{"member": "Cu (fcc)", "r²SCAN": -0.13, "PBEsol": -0.14, "RPBE": -0.12}, {"member": "Mo (bcc)", "r²SCAN": -0.65, "PBEsol": -0.51, "RPBE": -0.48}], "agreement": {"margin": 0.05, "all methods": {"on_each_member's_sign": {"agree": 2, "disagree": 0}, "on_each_pair's_order": {"agree": 1, "disagree": 0}}, "PBEsol against r²SCAN": {"on_each_member's_sign": {"agree": 2, "disagree": 0}, "on_each_pair's_order": {"agree": 1, "disagree": 0}, "mean_difference": 0.065, "mean_absolute_difference_as_percent_of_the_mean_size": 19.2, "mean_absolute_difference_in_changes_between_members_as_percent_of_their_mean_size": 28.8}, "RPBE against r²SCAN": {"on_each_member's_sign": {"agree": 2, "disagree": 0}, "on_each_pair's_order": {"agree": 1, "disagree": 0}, "mean_difference": 0.09, "mean_absolute_difference_as_percent_of_the_mean_size": 23.1, "mean_absolute_difference_in_changes_between_members_as_percent_of_their_mean_size": 30.8}}}, {"quantity": "activation energy in the easiest direction less the perfect crystal's, in eV", "methods_and_checks": ["r²SCAN forms and saddles in the DFT code, from a learned potential's search, with the other methods as single points on those structures, scaled to their own lattices. They're at 0 K, with one defect in a small periodic cell. Each activation energy counts from the lowest state in its own cell, so a boundary that binds the mover can have a higher one than the crystal and still carry more. H, B, C, N and O were made to travel only as interstitials. This sort missed its lab check, of activation energies in metals. Differences between guests in one metal were off by 0.41 eV, or 148% of their measured size. Differences between metals' self-diffusion were off by 0.50 eV, or 54% of their measured size. Most guests' measurements are of the triple product, which includes segregation, and were compared with the route's top over the guest in the perfect crystal. The median of three of our higher-energy boundaries stood for a polycrystal. Each was taken in its easiest direction, though a real polycrystal needs the harder ones too."], "members": [{"member": "Cu (fcc)", "r²SCAN": -0.71, "PBEsol": -0.75, "RPBE": -0.62}, {"member": "Mo (bcc)", "r²SCAN": -1.39, "PBEsol": -1.35, "RPBE": -1.2}], "agreement": {"margin": 0.05, "all methods": {"on_each_member's_sign": {"agree": 2, "disagree": 0}, "on_each_pair's_order": {"agree": 1, "disagree": 0}}, "PBEsol against r²SCAN": {"on_each_member's_sign": {"agree": 2, "disagree": 0}, "on_each_pair's_order": {"agree": 1, "disagree": 0}, "mean_difference": 0.0, "mean_absolute_difference_as_percent_of_the_mean_size": 3.8, "mean_absolute_difference_in_changes_between_members_as_percent_of_their_mean_size": 11.8}, "RPBE against r²SCAN": {"on_each_member's_sign": {"agree": 2, "disagree": 0}, "on_each_pair's_order": {"agree": 1, "disagree": 0}, "mean_difference": 0.14, "mean_absolute_difference_as_percent_of_the_mean_size": 13.3, "mean_absolute_difference_in_changes_between_members_as_percent_of_their_mean_size": 14.7}}}, {"quantity": "activation energy of that mover's dilute flux in the easiest direction less the perfect crystal's, in eV (with the segregation energy counted)", "methods_and_checks": ["r²SCAN forms and saddles in the DFT code, from a learned potential's search, with the other methods as single points on those structures, scaled to their own lattices. They're at 0 K, with one defect in a small periodic cell. Each activation energy counts from the lowest state in its own cell, so a boundary that binds the mover can have a higher one than the crystal and still carry more. H, B, C, N and O were made to travel only as interstitials. This sort missed its lab check, of activation energies in metals. Differences between guests in one metal were off by 0.41 eV, or 148% of their measured size. Differences between metals' self-diffusion were off by 0.50 eV, or 54% of their measured size. Most guests' measurements are of the triple product, which includes segregation, and were compared with the route's top over the guest in the perfect crystal. The median of three of our higher-energy boundaries stood for a polycrystal. Each was taken in its easiest direction, though a real polycrystal needs the harder ones too."], "members": [{"member": "Cu (fcc)", "r²SCAN": -0.84, "PBEsol": -0.89, "RPBE": -0.74}, {"member": "Mo (bcc)", "r²SCAN": -2.05, "PBEsol": -1.85, "RPBE": -1.68}], "agreement": {"margin": 0.05, "all methods": {"on_each_member's_sign": {"agree": 2, "disagree": 0}, "on_each_pair's_order": {"agree": 1, "disagree": 0}}, "PBEsol against r²SCAN": {"on_each_member's_sign": {"agree": 2, "disagree": 0}, "on_each_pair's_order": {"agree": 1, "disagree": 0}, "mean_difference": 0.075, "mean_absolute_difference_as_percent_of_the_mean_size": 8.7, "mean_absolute_difference_in_changes_between_members_as_percent_of_their_mean_size": 20.7}, "RPBE against r²SCAN": {"on_each_member's_sign": {"agree": 2, "disagree": 0}, "on_each_pair's_order": {"agree": 1, "disagree": 0}, "mean_difference": 0.235, "mean_absolute_difference_as_percent_of_the_mean_size": 16.3, "mean_absolute_difference_in_changes_between_members_as_percent_of_their_mean_size": 22.3}}}]}